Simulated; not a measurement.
{"material": "Pbca ZnSb(010) on I-42d CuGaSe₂(101)", "family": "junctions of semiconductors and insulators", "design": {"substrate": "CuGaSe2", "film": "ZnSb", "fit": 1}, "method": "One abrupt interface between two stoichiometric slabs in vacuum, at 0 K, with the film strained to the substrate. Indices are on the axes of each space group's standard setting. Each crystal was relaxed beforehand in r²SCAN+rVV10 in VASP. The learned potential PET-MAD ranked its faces and endings, and with D3 chose the arrangement, and but for magnetic metals and some other magnets set the film's thinning and inner displacements and each slab's far face, which DFT holds as they are. r²SCAN+rVV10 in our DFT code (PAW, 480 eV, dipole correction) relaxed up to 6 Å on each side of the interface, and the same atoms of each slab alone, for up to three pairs of endings. The values are those of the pair with the highest work of separation less the cost of its two cuts, which is the potential's less what the bare slabs gain in DFT. Band edges are those of the unstrained bulk crystals in HSE06, plus any spin–orbit shift, lined up by the atoms' potentials in each slab's middle, and followed to the interface along any field there. The spin–orbit shifts of CuGaSe₂ and ZnSb are from r²SCAN in VASP.", "check_against_measurements": {"summary": "The valence offsets were compared with published measurements on 103 pairs, whatever face was measured, and the conduction offsets on 40, many of them derived from measured gaps. They were 0.91 and 0.93 eV off (root mean square). Half of the valence offsets were within 0.38 eV, but 19 missed by over 1 eV, and the worst by 3.9 eV. Sorted afterwards, those with a face that is said to be made neutral by a partly filled plane, or with a warning of a field, did no better than predicting no change, and those with a gap of over 6 eV were about 1.2 eV off. The work and the dipole are unchecked. About a fifth of the library was added after this comparison: most of its magnets, ordered alloys and semimetals, every crystal of over 24 atoms, and those with Pr, Nd or a noble gas.", "properties": {"valence offset": {"bar": "missed, with a mean error in a change of 0.92 eV, against a bar of 0.35 and 1.76 for predicting no change", "least_change_taken_as_resolved": "0.95 eV"}, "conduction offset": {"bar": "missed, with a mean error in a change of 0.70 eV, against a bar of 0.35 and 1.42 for predicting no change", "least_change_taken_as_resolved": "0.95 eV"}}}, "known_limit": "Our DFT code often warns that a k-mesh, which is shifted off Γ, lacks the crystal's symmetry. For 107 bulk crystals with that warning, the HSE06 gaps were within 0.1 eV of VASP's. Its effect on the slabs is untested.", "warnings": ["Nothing tests how far the two crystals would react in time, or whether this interface could be grown. Other faces, endings or oxygen contents can give very different values."], "caution": "Some of these results are doubtful; see the notes after them.", "substrate": {"formula": "CuGaSe2", "space_group": "I-42d", "lattice_lengths_A": [5.594, 5.594, 11.04], "face": "(101)", "cells_in_the_ending": 1, "outer_planes_before_relaxing": "Se, Ga at 0.6 Å, Se at 1.3 Å, Ga at 1.9 Å", "on_the_relaxed_bare_face": "each element's outermost atom lies at a depth of 0.0 Å for Se, 1.2 Å for Ga and 3.0 Å for Cu", "hse06_gap_eV": 1.36, "r2scan_rvv10_gap_without_spin_orbit_coupling_eV": 0.59, "spin_orbit_coupling_included": true, "bare_ionisation_energy_eV": 5.65, "bare_electron_affinity_eV": 4.29}, "film": {"formula": "ZnSb", "space_group": "Pbca", "lattice_lengths_A": [6.194, 7.691, 8.097], "face": "(010)", "cells_in_the_ending": 1, "outer_planes_before_relaxing": "Zn₂Sb₂, Zn₂Sb₂ at 1.5 Å", "on_the_relaxed_bare_face": "each element's outermost atom lies at a depth of 0.0 Å for Sb and 0.9 Å for Zn", "note": "The lattice lengths are the unstrained crystal's, and the bare levels the strained film's.", "hse06_gap_eV": 0.57, "r2scan_rvv10_gap_without_spin_orbit_coupling_eV": 0.43, "spin_orbit_coupling_included": true, "bare_ionisation_energy_eV": 4.57, "bare_electron_affinity_eV": 4.0}, "fit": "2 cells of ZnSb(010) on 3 of CuGaSe₂(101), with [101] along [1-3-1], in 103.9 Å² and 216 atoms; the film is strained by +3.6% and −0.1% in the plane and −0.9% along its normal", "values": {"valence_offset_eV": 0.51, "conduction_offset_eV": -0.28, "work_of_separation_J_per_m2": 0.53, "shortest_distance_across_A": 2.4, "interface_dipole_eV": -0.57, "alignment": "straddling (type I), with the lower conduction edge in ZnSb and the higher valence edge in ZnSb"}, "standard_errors": {"work_of_separation_J_per_m2": 0.04, "valence_offset_eV": 0.28, "conduction_offset_eV": 0.28, "interface_dipole_eV": 0.33, "shortest_distance_across_A": 0.01}, "definitions": {"valence_offset_eV": "The film's valence edge less the substrate's.", "conduction_offset_eV": "The film's conduction edge less the substrate's.", "work_of_separation_J_per_m2": "The energy to part the interface into two relaxed slabs, with the film still strained.", "shortest_distance_across_A": "The shortest distance between an atom of the substrate and one of the film.", "interface_dipole_eV": "How far joining raises the film's levels against the substrate's, from where a common vacuum level puts them.", "standard_errors": "Rough allowances for tied endings, a field in a slab, charge in r²SCAN's bands or a semimetal's gap on the k-mesh. They aren't statistical, and leave out the method's own error."}, "search": ["the learned potential PET-MAD, with D3's dispersion, relaxed 64 placings of 2 pairs of endings, and has a work of separation of 0.54 J/m² for this one", "CuGaSe₂ ends, before relaxing and in one cell of its face, in Se, Ga at 0.6 Å, Se at 1.3 Å, Ga at 1.9 Å", "ZnSb ends, before relaxing and in one cell of its face, in Zn₂Sb₂, Zn₂Sb₂ at 1.5 Å"], "other_endings": ["in the same DFT with CuGaSe₂ ending in Cu, Se at 0.6 Å, Cu at 1.2 Å, Se at 1.9 Å, which ranks 0.08 J/m² behind: valence offset +1.06 eV, conduction offset +0.27 eV, dipole +0.09 eV and work of separation 0.46 J/m², with a bare ionisation energy of 5.54 eV for CuGaSe₂ and Zn–Cu nearest across (its joined cell's furthest atom, of Zn, moved 1.36 Å; less sure, for charge in r²SCAN's own bands and a rearranged joined cell)", "another pair of endings ties with the first, in this ranking or in the potential's alone, so its values could have come first"], "bonding": "shortest distance across 2.40 Å (Zn–Ga, the film's atom first); contacts within 1.17 times their covalent radii and 0.7 Å of both atoms' shortest: Zn–Ga 1.0 per nm² at 2.40 Å, Zn–Se 2.9 per nm² at 2.50–2.56 Å, Sb–Se 1.0 per nm² at 2.61 Å, Sb–Ga 1.9 per nm² at 2.72–2.80 Å", "structure": {"cell_A": [[8.391, 6.188, 0.0], [-8.391, 6.188, 0.0], [0.0, 0.0, 60.48]], "symbols": "Cu Se Cu Se Ga Se Ga Se Cu Se Cu Se Ga Se Ga Se Cu Se Cu Se Ga Se Ga Se Cu Se Cu Se Ga Se Ga Se Cu Se Cu Se Ga Se Ga Se Cu Se Cu Se Ga Se Ga Se Cu Se Cu Se Ga Se Ga Se Cu Se Cu Se Ga Se Ga Se Cu Se Cu Se Ga Se Ga Se Cu Se Cu Se Ga Se Ga Se Cu Se Cu Se Ga Se Ga Se Cu Se Cu Se Ga Se Ga Se Cu Se Cu Se Ga Se Ga Se Cu Se Cu Se Ga Se Ga Se Cu Se Cu Se Ga Se Ga Se Zn Zn Sb Sb Sb Sb Zn Zn Zn Zn Sb Sb Sb Sb Zn Zn Zn Zn Sb Sb Sb Sb Zn Zn Zn Zn Sb Sb Sb Sb Zn Zn Zn Zn Sb Sb Sb Sb Zn Zn Zn Zn Sb Sb Sb Sb Zn Zn Zn Zn Sb Sb Sb Sb Zn Zn Zn Zn Sb Sb Sb Sb Zn Zn Zn Zn Sb Sb Sb Sb Zn Zn Zn Zn Sb Sb Sb Sb Zn Zn Zn Zn Sb Sb Sb Sb Zn Zn Zn Zn Sb Sb Sb Sb Zn Zn", "substrate_atoms": 120, "positions_from_the_learned_potential_A": [[-0.08, 0.38, 7.7], [1.02, 7.86, 7.01], [2.48, 9.14, 8.3], [-6.89, 5.23, 8.6], [0.08, 7.2, 9.1], [-1.38, 9.03, 9.85], [0.0, 10.94, 10.45], [1.4, 6.61, 11.08], [2.79, 8.45, 11.69], [1.42, 10.31, 12.31], [-5.59, 5.99, 12.94], [-1.4, 7.84, 13.54], [-0.0, 9.72, 14.18], [-4.22, 5.39, 14.81], [2.8, 7.25, 15.43], [1.4, 9.13, 16.07], [-5.59, 4.79, 16.68], [-1.38, 6.65, 17.3], [-0.0, 8.52, 17.93], [-4.2, 4.18, 18.53], [-0.0, 12.24, 19.17], [1.38, 7.92, 19.8], [2.8, 9.78, 20.42], [-6.99, 5.47, 21.06], [-0.0, 7.32, 21.67], [-1.38, 9.18, 22.29], [-0.0, 11.05, 22.92], [1.4, 6.71, 23.52], [2.8, 8.58, 24.16], [1.38, 10.45, 24.79], [-5.59, 6.12, 25.41], [-1.39, 7.99, 26.03], [-0.09, 9.91, 26.61], [-4.13, 5.53, 27.23], [2.73, 7.35, 27.76], [1.37, 9.24, 28.36], [-5.72, 4.98, 28.97], [-1.33, 6.83, 29.9], [0.26, 8.63, 30.45], [-4.29, 4.53, 30.79], [2.72, 6.57, 7.7], [-4.58, 7.86, 7.01], [-3.12, 9.14, 8.3], [4.3, 5.23, 8.6], [-5.51, 7.2, 9.1], [1.42, 2.84, 9.85], [2.8, 4.75, 10.45], [-4.2, 6.61, 11.08], [-2.8, 8.45, 11.69], [4.22, 4.13, 12.31], [5.59, 5.99, 12.94], [1.4, 1.65, 13.54], [2.8, 3.53, 14.18], [6.97, 5.39, 14.81], [-2.8, 7.25, 15.43], [-4.2, 9.13, 16.07], [5.59, 4.79, 16.68], [-6.97, 6.65, 17.3], [2.8, 2.33, 17.93], [-1.4, 10.37, 18.53], [2.8, 6.06, 19.17], [-4.22, 7.92, 19.8], [-2.8, 9.78, 20.42], [4.2, 5.47, 21.06], [-5.59, 7.32, 21.67], [1.42, 2.99, 22.29], [2.8, 4.86, 22.92], [-4.2, 6.71, 23.52], [-2.8, 8.58, 24.16], [4.17, 4.26, 24.79], [5.59, 6.12, 25.41], [1.37, 1.79, 26.08], [2.79, 3.63, 26.66], [7.01, 5.61, 27.29], [-2.62, 7.29, 27.96], [-4.06, 9.18, 28.39], [5.47, 5.0, 29.07], [-6.93, 6.84, 29.87], [-5.16, 8.42, 30.4], [-1.15, 10.74, 30.66], [-2.88, 6.57, 7.7], [-1.78, 1.67, 7.01], [-0.32, 2.95, 8.3], [-1.29, 5.23, 8.6], [5.68, 7.2, 9.1], [4.22, 9.03, 9.85], [-2.79, 4.75, 10.45], [6.99, 6.61, 11.08], [-0.01, 2.27, 11.69], [-1.38, 4.13, 12.31], [-0.0, 5.99, 12.94], [4.2, 7.84, 13.54], [-2.8, 3.53, 14.18], [1.38, 5.39, 14.81], [-0.0, 1.06, 15.43], [-1.4, 2.94, 16.07], [-0.0, 4.79, 16.68], [4.22, 6.65, 17.3], [-2.8, 2.33, 17.93], [1.4, 4.18, 18.53], [-2.8, 6.06, 19.17], [-1.42, 1.73, 19.8], [-0.0, 3.59, 20.42], [-1.4, 5.47, 21.06], [5.59, 7.32, 21.67], [4.22, 9.18, 22.29], [-2.8, 4.86, 22.92], [6.99, 6.71, 23.52], [-0.0, 2.4, 24.16], [-1.42, 4.26, 24.79], [-0.0, 6.12, 25.41], [4.23, 8.02, 26.03], [-2.7, 3.63, 26.77], [1.36, 5.44, 27.3], [0.03, 1.27, 28.02], [-1.47, 3.0, 28.76], [-0.04, 4.92, 29.27], [3.93, 6.71, 29.71], [-3.16, 2.4, 30.54], [1.73, 4.16, 30.94], [-1.26, 6.01, 52.54], [-3.52, 2.92, 52.53], [0.58, 1.51, 53.47], [-5.36, 4.6, 53.47], [-1.01, 3.31, 51.93], [-3.76, 6.41, 51.94], [-7.28, 5.37, 51.79], [2.52, 2.25, 51.79], [-1.34, 8.33, 49.54], [-3.43, 5.25, 49.55], [-7.76, 6.36, 49.37], [3.0, 9.45, 49.37], [-1.19, 4.58, 48.15], [-3.58, 7.68, 48.13], [0.79, 8.81, 48.0], [-5.55, 5.69, 47.99], [-1.35, 5.69, 45.74], [-3.41, 2.62, 45.72], [0.61, 1.49, 45.59], [-5.39, 4.58, 45.58], [-1.16, 3.25, 44.32], [-3.56, 6.36, 44.34], [0.8, 11.43, 44.18], [2.85, 2.13, 44.19], [-1.35, 8.32, 41.91], [-3.4, 5.25, 41.93], [-7.75, 6.36, 41.77], [3.03, 9.44, 41.78], [-1.19, 4.58, 40.53], [-3.58, 7.68, 40.51], [0.79, 8.81, 40.38], [-5.55, 5.69, 40.37], [-1.35, 5.69, 38.12], [-3.41, 2.62, 38.1], [0.61, 1.49, 37.97], [-5.39, 4.58, 37.96], [-1.16, 3.26, 36.76], [-3.56, 6.37, 36.75], [0.8, 11.47, 36.49], [2.84, 2.1, 36.64], [-1.29, 8.17, 34.26], [-3.33, 5.21, 34.41], [-7.74, 6.36, 34.02], [3.07, 9.43, 34.24], [-1.36, 4.54, 32.78], [-3.76, 7.68, 32.69], [1.13, 8.55, 32.68], [-5.49, 5.59, 32.79], [7.14, 6.01, 52.54], [-3.52, 9.11, 52.53], [0.58, 7.7, 53.47], [3.03, 4.6, 53.47], [-1.01, 9.5, 51.93], [4.63, 6.41, 51.94], [1.11, 5.37, 51.79], [2.52, 8.44, 51.79], [-1.34, 2.14, 49.54], [4.96, 5.25, 49.55], [0.63, 6.36, 49.37], [3.0, 3.27, 49.37], [-1.19, 10.77, 48.15], [4.81, 7.68, 48.13], [0.79, 2.62, 48.0], [2.84, 5.69, 47.99], [7.04, 5.69, 45.74], [-3.41, 8.81, 45.72], [0.61, 7.68, 45.59], [3.0, 4.58, 45.58], [-1.16, 9.44, 44.32], [4.83, 6.36, 44.34], [0.8, 5.24, 44.18], [2.85, 8.32, 44.19], [-1.35, 2.13, 41.91], [4.99, 5.25, 41.93], [0.64, 6.36, 41.77], [3.03, 3.25, 41.78], [-1.19, 10.77, 40.53], [4.81, 7.68, 40.51], [0.79, 2.62, 40.38], [2.84, 5.69, 40.37], [7.04, 5.69, 38.12], [-3.41, 8.81, 38.1], [0.61, 7.68, 37.97], [3.0, 4.58, 37.96], [-1.19, 9.44, 36.69], [4.81, 6.36, 36.73], [0.79, 5.25, 36.57], [2.84, 8.31, 36.62], [-1.19, 2.26, 34.35], [4.83, 5.27, 34.31], [0.5, 6.24, 34.11], [3.1, 3.23, 34.28], [-1.27, 10.62, 33.26], [4.97, 7.69, 33.07], [0.82, 3.02, 33.0], [2.78, 5.79, 32.66]], "relaxed_positions_A": [[-0.08, 0.38, 7.7], [1.02, 7.86, 7.01], [2.48, 9.14, 8.3], [-6.89, 5.23, 8.6], [0.08, 7.2, 9.1], [-1.38, 9.03, 9.85], [0.0, 10.94, 10.45], [1.4, 6.61, 11.08], [2.79, 8.45, 11.69], [1.42, 10.31, 12.31], [-5.59, 5.99, 12.94], [-1.4, 7.84, 13.54], [0.0, 9.72, 14.18], [-4.22, 5.39, 14.81], [2.8, 7.25, 15.43], [1.4, 9.13, 16.07], [-5.59, 4.79, 16.68], [-1.38, 6.65, 17.3], [0.0, 8.52, 17.93], [-4.2, 4.18, 18.53], [0.0, 12.24, 19.17], [1.38, 7.92, 19.8], [2.8, 9.78, 20.42], [-6.99, 5.47, 21.06], [0.0, 7.32, 21.67], [-1.38, 9.18, 22.29], [0.0, 11.05, 22.92], [1.4, 6.71, 23.52], [2.8, 8.58, 24.16], [1.38, 10.45, 24.79], [-5.59, 6.12, 25.41], [-1.38, 7.99, 26.03], [-0.1, 9.91, 26.6], [-4.13, 5.54, 27.23], [2.72, 7.34, 27.79], [1.37, 9.25, 28.35], [-5.73, 4.98, 28.95], [-1.33, 6.84, 29.89], [0.27, 8.63, 30.43], [-4.3, 4.56, 30.79], [2.72, 6.57, 7.7], [-4.58, 7.86, 7.01], [-3.12, 9.14, 8.3], [4.3, 5.23, 8.6], [-5.51, 7.2, 9.1], [1.42, 2.84, 9.85], [2.8, 4.75, 10.45], [-4.2, 6.61, 11.08], [-2.8, 8.45, 11.69], [4.22, 4.13, 12.31], [5.59, 5.99, 12.94], [1.4, 1.65, 13.54], [2.8, 3.53, 14.18], [6.97, 5.39, 14.81], [-2.8, 7.25, 15.43], [-4.2, 9.13, 16.07], [5.59, 4.79, 16.68], [-6.97, 6.65, 17.3], [2.8, 2.33, 17.93], [-1.4, 10.37, 18.53], [2.8, 6.06, 19.17], [-4.22, 7.92, 19.8], [-2.8, 9.78, 20.42], [4.2, 5.47, 21.06], [-5.59, 7.32, 21.67], [1.42, 2.99, 22.29], [2.8, 4.86, 22.92], [-4.2, 6.71, 23.52], [-2.8, 8.58, 24.16], [4.17, 4.26, 24.79], [5.59, 6.12, 25.41], [1.37, 1.79, 26.08], [2.8, 3.62, 26.66], [7.0, 5.6, 27.3], [-2.62, 7.31, 27.96], [-4.06, 9.18, 28.4], [5.46, 4.99, 29.1], [-6.94, 6.85, 29.87], [-5.15, 8.39, 30.4], [-1.11, 10.79, 30.67], [-2.88, 6.57, 7.7], [-1.78, 1.67, 7.01], [-0.32, 2.95, 8.3], [-1.29, 5.23, 8.6], [5.68, 7.2, 9.1], [4.22, 9.03, 9.85], [-2.79, 4.75, 10.45], [6.99, 6.61, 11.08], [-0.01, 2.27, 11.69], [-1.38, 4.13, 12.31], [0.0, 5.99, 12.94], [4.2, 7.84, 13.54], [-2.8, 3.53, 14.18], [1.38, 5.39, 14.81], [0.0, 1.06, 15.43], [-1.4, 2.94, 16.07], [0.0, 4.79, 16.68], [4.22, 6.65, 17.3], [-2.8, 2.33, 17.93], [1.4, 4.18, 18.53], [-2.8, 6.06, 19.17], [-1.42, 1.73, 19.8], [0.0, 3.59, 20.42], [-1.4, 5.47, 21.06], [5.59, 7.32, 21.67], [4.22, 9.18, 22.29], [-2.8, 4.86, 22.92], [6.99, 6.71, 23.52], [0.0, 2.4, 24.16], [-1.42, 4.26, 24.79], [0.0, 6.12, 25.41], [4.21, 8.0, 26.05], [-2.72, 3.63, 26.75], [1.36, 5.43, 27.29], [0.02, 1.26, 28.02], [-1.49, 2.99, 28.75], [-0.06, 4.92, 29.23], [3.91, 6.72, 29.75], [-3.17, 2.43, 30.54], [1.73, 4.15, 30.9], [-1.22, 6.0, 52.57], [-3.48, 2.92, 52.56], [0.62, 1.51, 53.5], [-5.32, 4.6, 53.5], [-0.97, 3.31, 51.97], [-3.73, 6.4, 51.97], [-7.25, 5.37, 51.82], [2.56, 2.25, 51.83], [-1.31, 8.32, 49.58], [-3.39, 5.25, 49.58], [-7.72, 6.36, 49.4], [3.04, 9.45, 49.41], [-1.16, 4.58, 48.18], [-3.55, 7.67, 48.16], [0.83, 8.81, 48.04], [-5.51, 5.69, 48.02], [-1.32, 5.68, 45.77], [-3.37, 2.62, 45.75], [0.65, 1.48, 45.63], [-5.35, 4.58, 45.61], [-1.13, 3.25, 44.36], [-3.52, 6.35, 44.37], [0.84, 11.42, 44.21], [2.89, 2.12, 44.22], [-1.31, 8.31, 41.95], [-3.36, 5.24, 41.96], [-7.72, 6.35, 41.8], [3.06, 9.44, 41.81], [-1.16, 4.58, 40.56], [-3.55, 7.67, 40.54], [0.83, 8.81, 40.42], [-5.51, 5.69, 40.4], [-1.32, 5.68, 38.15], [-3.37, 2.62, 38.13], [0.65, 1.48, 38.01], [-5.35, 4.58, 37.99], [-1.13, 3.24, 36.76], [-3.52, 6.35, 36.77], [0.83, 11.44, 36.5], [2.89, 2.07, 36.68], [-1.23, 8.18, 34.21], [-3.33, 5.23, 34.39], [-7.74, 6.34, 34.03], [3.09, 9.41, 34.27], [-1.34, 4.6, 32.79], [-3.75, 7.69, 32.72], [1.14, 8.6, 32.67], [-5.48, 5.57, 32.79], [7.17, 6.0, 52.57], [-3.48, 9.11, 52.56], [0.62, 7.7, 53.5], [3.07, 4.6, 53.5], [-0.97, 9.49, 51.97], [4.66, 6.4, 51.97], [1.14, 5.37, 51.82], [2.56, 8.44, 51.83], [-1.31, 2.14, 49.58], [5.0, 5.25, 49.58], [0.67, 6.36, 49.4], [3.04, 3.26, 49.41], [-1.16, 10.77, 48.18], [4.84, 7.67, 48.16], [0.83, 2.62, 48.04], [2.88, 5.69, 48.02], [7.07, 5.68, 45.77], [-3.37, 8.8, 45.75], [0.65, 7.67, 45.63], [3.04, 4.58, 45.61], [-1.13, 9.44, 44.36], [4.87, 6.35, 44.37], [0.84, 5.24, 44.21], [2.89, 8.31, 44.22], [-1.31, 2.12, 41.95], [5.03, 5.24, 41.96], [0.67, 6.35, 41.8], [3.06, 3.25, 41.81], [-1.16, 10.77, 40.56], [4.84, 7.67, 40.54], [0.83, 2.62, 40.42], [2.88, 5.69, 40.4], [7.07, 5.68, 38.15], [-3.37, 8.8, 38.13], [0.65, 7.67, 38.01], [3.04, 4.58, 37.99], [-1.17, 9.41, 36.7], [4.85, 6.32, 36.73], [0.83, 5.23, 36.59], [2.88, 8.28, 36.65], [-1.12, 2.27, 34.32], [4.73, 5.29, 34.27], [0.58, 6.24, 34.11], [3.09, 3.22, 34.32], [-1.31, 10.63, 33.27], [5.04, 7.72, 33.1], [0.86, 3.08, 32.98], [2.79, 5.92, 32.41]], "largest_force_eV_per_A": 0.046}, "notes_on_the_results": {"warnings": ["The comparison with measurements had no search of the whole zone, and took every spin–orbit shift from r²SCAN, so it doesn't test how the edges of ZnSb are found here."]}, "run_times": ["structure search with the learned potential PET-MAD and D3 (216 atoms): 389 s on 16 vCPUs (Intel Xeon).", "r²SCAN+rVV10 potentials and edges of a bulk crystal in our DFT code, 2 runs (8 to 16 atoms): 7 s each on 16 vCPUs (AMD EPYC).", "HSE06 band edges of a bulk crystal in our DFT code, 2 runs (8 to 16 atoms): 14 to 23 s each on 16 vCPUs (AMD EPYC).", "r²SCAN+rVV10 relaxation of a slab in our DFT code, 5 runs (96 to 216 atoms): 108 to 3,803 s each on 16 vCPUs (AMD EPYC, Intel Xeon).", "r²SCAN+rVV10 single point of a slab in our DFT code, 5 runs (96 to 216 atoms): 50 to 313 s each on 16 vCPUs (AMD EPYC).", "HSE06 band edges of CuGaSe₂, at listed points and over the zone, in our DFT code (8 atoms): 13 s on 16 vCPUs (AMD EPYC).", "HSE06 band edges of ZnSb, at listed points and over the zone, in our DFT code (16 atoms): 21 s on 16 vCPUs (AMD EPYC)."]}